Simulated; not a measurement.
{"series": "added H, on bare wurtzite ZnO(10-10)", "what_changes": "the coverage", "about": "These values are gathered from the members' own records, and the series may have further members that aren't given here. A pair of members is compared in the methods that have both. The methods disagree on it if two put it in opposite orders, each by more than any stated margin, and it's otherwise too close to tell if one is within that margin. Signs are counted likewise. A percentage is null where the mean size is within the margin. Agreement between methods doesn't show that they're right.", "quantities": [{"quantity": "the mean energy of 1/2 H₂(g) → H(surface), in eV", "methods_and_checks": ["r²SCAN+rVV10, on the lowest structures that a search on learned potentials and DFT's relaxations found. A mean or a change counts from the starting surface. RPBE, rev-vdW-DF2 and HSE06 are single points on the r²SCAN+rVV10 structures and lattice, and of those only rev-vdW-DF2 has dispersion. The cell keeps the untreated lattice, so a modified layer can be strained. Energies have no zero-point, thermal or spin–orbit terms, and none is a barrier. These values haven't been checked against measurements."], "members": [{"member": "1.5 per nm², or 1/4 for each (1×1) cell of the unreconstructed face", "note": "The added atoms lie on the surface, and break none of its back bonds.", "r²SCAN+rVV10": -0.3, "RPBE": -0.2, "rev-vdW-DF2": -0.25, "HSE06": -0.29}, {"member": "4.5 per nm², or 3/4 for each (1×1) cell of the unreconstructed face", "note": "The added atoms lie on the surface, and break none of its back bonds.", "r²SCAN+rVV10": -0.35, "RPBE": -0.25, "rev-vdW-DF2": -0.3, "HSE06": -0.34}, {"member": "6.0 per nm², or 1 for each (1×1) cell of the unreconstructed face", "note": "The added atoms lie on the surface, and break none of its back bonds.", "r²SCAN+rVV10": -0.34, "RPBE": -0.24, "rev-vdW-DF2": -0.3, "HSE06": -0.34}, {"member": "8.9 per nm², or 3/2 for each (1×1) cell of the unreconstructed face", "note": "The added atoms lie on the surface, and break none of its back bonds.", "r²SCAN+rVV10": -0.32, "RPBE": -0.21, "rev-vdW-DF2": -0.27, "HSE06": -0.31}, {"member": "11.9 per nm², or 2 for each (1×1) cell of the unreconstructed face", "note": "Back bonds broken in the cell: 13. Added atoms that lie beneath a neighbour, other than H on N, O or a halogen: 0. Atoms other than H, N, O, S and halogens that lie over 1.2 Å from the starting places that they best match: 4 Zn (up to 4.4 Å; 4 lifted by over 1.5 Å, and at most 2.2). New bonds among the surface's own atoms: 5 Zn–O. A structure with no broken back bond, and no added atom beneath a neighbour, is within 0.01 eV for each added atom, which is too near to rank.", "r²SCAN+rVV10": -0.28, "RPBE": -0.24, "rev-vdW-DF2": -0.24, "HSE06": -0.33}, {"member": "17.9 per nm², or 3 for each (1×1) cell of the unreconstructed face", "note": "Back bonds broken in the cell: 18. Added atoms that lie beneath a neighbour, other than H on N, O or a halogen: 1. Atoms other than H, N, O, S and halogens that lie over 1.2 Å from the starting places that they best match: 4 Zn (up to 5.3 Å; 4 lifted by over 1.5 Å, and at most 3.2). New bonds among the surface's own atoms: 3 Zn–O and 3 Zn–Zn. Formed, and still on the surface: 3 H₂O.", "r²SCAN+rVV10": -0.16, "RPBE": -0.13, "rev-vdW-DF2": -0.14, "HSE06": -0.19}], "agreement": {"margin": 0.03, "all methods": {"on_each_member's_sign": {"agree": 6, "disagree": 0}, "on_each_pair's_order": {"agree": 7, "disagree": 0, "too_close_to_tell": 8}}, "RPBE against r²SCAN+rVV10": {"on_each_member's_sign": {"agree": 6, "disagree": 0}, "on_each_pair's_order": {"agree": 7, "disagree": 0, "too_close_to_tell": 8}, "mean_difference": 0.08, "mean_absolute_difference_as_percent_of_the_mean_size": 27.4, "mean_absolute_difference_in_changes_between_members_as_percent_of_their_mean_size": 50.4}, "rev-vdW-DF2 against r²SCAN+rVV10": {"on_each_member's_sign": {"agree": 6, "disagree": 0}, "on_each_pair's_order": {"agree": 9, "disagree": 0, "too_close_to_tell": 6}, "mean_difference": 0.0417, "mean_absolute_difference_as_percent_of_the_mean_size": 14.3, "mean_absolute_difference_in_changes_between_members_as_percent_of_their_mean_size": 16.5}, "HSE06 against r²SCAN+rVV10": {"on_each_member's_sign": {"agree": 6, "disagree": 0}, "on_each_pair's_order": {"agree": 7, "disagree": 0, "too_close_to_tell": 8}, "mean_difference": -0.00833, "mean_absolute_difference_as_percent_of_the_mean_size": 6.3, "mean_absolute_difference_in_changes_between_members_as_percent_of_their_mean_size": 37.4}}}, {"quantity": "the rise of the vacuum level over the slab's inside, in eV", "methods_and_checks": [{"for": ["1.5 per nm², or 1/4 for each (1×1) cell of the unreconstructed face", "4.5 per nm², or 3/4 for each (1×1) cell of the unreconstructed face", "6.0 per nm², or 1 for each (1×1) cell of the unreconstructed face", "8.9 per nm², or 3/2 for each (1×1) cell of the unreconstructed face"], "about": "r²SCAN+rVV10, on the lowest structures that a search on learned potentials and DFT's relaxations found. A mean or a change counts from the starting surface. RPBE, rev-vdW-DF2 and HSE06 are single points on the r²SCAN+rVV10 structures and lattice, and of those only rev-vdW-DF2 has dispersion. The cell keeps the untreated lattice, so a modified layer can be strained. Energies have no zero-point, thermal or spin–orbit terms, and none is a barrier. These values haven't been checked against measurements."}, {"for": ["11.9 per nm², or 2 for each (1×1) cell of the unreconstructed face", "17.9 per nm², or 3 for each (1×1) cell of the unreconstructed face"], "about": "r²SCAN+rVV10, on the lowest structures that a search on learned potentials and DFT's relaxations found. A mean or a change counts from the starting surface. RPBE, rev-vdW-DF2 and HSE06 are single points on the r²SCAN+rVV10 structures and lattice, and of those only rev-vdW-DF2 has dispersion. The cell keeps the untreated lattice, so a modified layer can be strained. Energies have no zero-point, thermal or spin–orbit terms, and none is a barrier. These values haven't been checked against measurements. A rebuilt layer's shift of levels depends on the structure that its search ended in, which all the methods share. In 76 such layers a second search moved it by a mean 22% (0.24 eV) in r²SCAN+rVV10, and by up to 2 eV, with a change of sign. It moved 78 plain overlayers' shifts by a mean 4%, and seven of those by 0.05 to 0.5 eV."}], "members": [{"member": "1.5 per nm², or 1/4 for each (1×1) cell of the unreconstructed face", "r²SCAN+rVV10": 0.12, "RPBE": 0.12, "rev-vdW-DF2": 0.08, "HSE06": 0.15}, {"member": "4.5 per nm², or 3/4 for each (1×1) cell of the unreconstructed face", "r²SCAN+rVV10": 0.33, "RPBE": 0.35, "rev-vdW-DF2": 0.24, "HSE06": 0.41}, {"member": "6.0 per nm², or 1 for each (1×1) cell of the unreconstructed face", "r²SCAN+rVV10": 0.4, "RPBE": 0.43, "rev-vdW-DF2": 0.31, "HSE06": 0.49}, {"member": "8.9 per nm², or 3/2 for each (1×1) cell of the unreconstructed face", "r²SCAN+rVV10": 0.55, "RPBE": 0.58, "rev-vdW-DF2": 0.42, "HSE06": 0.66}, {"member": "11.9 per nm², or 2 for each (1×1) cell of the unreconstructed face", "r²SCAN+rVV10": -1.1, "RPBE": -0.99, "rev-vdW-DF2": -1.12, "HSE06": -1.07}, {"member": "17.9 per nm², or 3 for each (1×1) cell of the unreconstructed face", "r²SCAN+rVV10": -0.03, "RPBE": 0.04, "rev-vdW-DF2": -0.12, "HSE06": 0.07}], "agreement": {"margin": 0.03, "all methods": {"on_each_member's_sign": {"agree": 5, "disagree": 1}, "on_each_pair's_order": {"agree": 15, "disagree": 0}}, "RPBE against r²SCAN+rVV10": {"on_each_member's_sign": {"agree": 5, "disagree": 0, "too_close_to_tell": 1}, "on_each_pair's_order": {"agree": 15, "disagree": 0}, "mean_difference": 0.0433, "mean_absolute_difference_as_percent_of_the_mean_size": 10.3, "mean_absolute_difference_in_changes_between_members_as_percent_of_their_mean_size": 7.2}, "rev-vdW-DF2 against r²SCAN+rVV10": {"on_each_member's_sign": {"agree": 5, "disagree": 0, "too_close_to_tell": 1}, "on_each_pair's_order": {"agree": 15, "disagree": 0}, "mean_difference": -0.0767, "mean_absolute_difference_as_percent_of_the_mean_size": 18.2, "mean_absolute_difference_in_changes_between_members_as_percent_of_their_mean_size": 7.2}, "HSE06 against r²SCAN+rVV10": {"on_each_member's_sign": {"agree": 5, "disagree": 0, "too_close_to_tell": 1}, "on_each_pair's_order": {"agree": 15, "disagree": 0}, "mean_difference": 0.0733, "mean_absolute_difference_as_percent_of_the_mean_size": 17.4, "mean_absolute_difference_in_changes_between_members_as_percent_of_their_mean_size": 6.4}}}, {"quantity": "the energy to take off H₂O(g), in eV", "methods_and_checks": ["r²SCAN+rVV10. Each value is one local removal from the lowest structure that a search found, with ligands from within 5 Å. What stays behind was only relaxed, so a value is an upper bound, and can jump by several eV between members with the atom that was within reach and how well its hole heals. All the methods share those structures, so their agreement doesn't make such a jump a trend in etching. None has been checked against a measurement. RPBE, rev-vdW-DF2 and HSE06 are single points on the r²SCAN+rVV10 structures and lattice, and of those only rev-vdW-DF2 has dispersion. The cell keeps the untreated lattice, so a modified layer can be strained. Energies have no zero-point, thermal or spin–orbit terms, and none is a barrier."], "members": [{"member": "1.5 per nm², or 1/4 for each (1×1) cell of the unreconstructed face", "note": "Bonds cut: 3 Zn–O, 1 O–H and 1 Zn–H. It had none of its 2 ligands, and took 2 from other atoms.", "r²SCAN+rVV10": 1.28, "RPBE": 0.37, "rev-vdW-DF2": 0.9, "HSE06": 1.01}, {"member": "4.5 per nm², or 3/4 for each (1×1) cell of the unreconstructed face", "note": "Bonds cut: 3 Zn–O and 1 Zn–H. It had 1 of its 2 ligands, and took 1 from other atoms.", "r²SCAN+rVV10": 1.28, "RPBE": 0.35, "rev-vdW-DF2": 0.9, "HSE06": 0.99}, {"member": "6.0 per nm², or 1 for each (1×1) cell of the unreconstructed face", "note": "Bonds cut: 3 Zn–O, 1 O–H and 1 Zn–H. It had none of its 2 ligands, and took 2 from other atoms.", "r²SCAN+rVV10": 1.72, "RPBE": 0.76, "rev-vdW-DF2": 1.32, "HSE06": 1.46}, {"member": "8.9 per nm², or 3/2 for each (1×1) cell of the unreconstructed face", "note": "Bonds cut: 3 Zn–O and 1 Zn–H. It had 1 of its 2 ligands, and took 1 from other atoms.", "r²SCAN+rVV10": 1.86, "RPBE": 0.84, "rev-vdW-DF2": 1.47, "HSE06": 1.55}, {"member": "11.9 per nm², or 2 for each (1×1) cell of the unreconstructed face", "note": "Bonds cut: 2 Zn–O and 2 Zn–H. It had 1 of its 2 ligands, and took 1 from other atoms. With the rest in its lowest known form it would be 1.81 eV in r²SCAN+rVV10.", "r²SCAN+rVV10": 2.26, "RPBE": 1.25, "rev-vdW-DF2": 1.72, "HSE06": 1.9}, {"member": "17.9 per nm², or 3 for each (1×1) cell of the unreconstructed face", "note": "Bonds cut: none. It had 2 of its 2 ligands already.", "r²SCAN+rVV10": 0.73, "RPBE": 0.19, "rev-vdW-DF2": 0.62, "HSE06": 0.42}], "agreement": {"margin": 0.03, "all methods": {"on_each_member's_sign": {"agree": 6, "disagree": 0}, "on_each_pair's_order": {"agree": 14, "disagree": 0, "too_close_to_tell": 1}}, "RPBE against r²SCAN+rVV10": {"on_each_member's_sign": {"agree": 6, "disagree": 0}, "on_each_pair's_order": {"agree": 14, "disagree": 0, "too_close_to_tell": 1}, "mean_difference": -0.895, "mean_absolute_difference_as_percent_of_the_mean_size": 58.8, "mean_absolute_difference_in_changes_between_members_as_percent_of_their_mean_size": 27.8}, "rev-vdW-DF2 against r²SCAN+rVV10": {"on_each_member's_sign": {"agree": 6, "disagree": 0}, "on_each_pair's_order": {"agree": 14, "disagree": 0, "too_close_to_tell": 1}, "mean_difference": -0.367, "mean_absolute_difference_as_percent_of_the_mean_size": 24.1, "mean_absolute_difference_in_changes_between_members_as_percent_of_their_mean_size": 22.6}, "HSE06 against r²SCAN+rVV10": {"on_each_member's_sign": {"agree": 6, "disagree": 0}, "on_each_pair's_order": {"agree": 14, "disagree": 0, "too_close_to_tell": 1}, "mean_difference": -0.3, "mean_absolute_difference_as_percent_of_the_mean_size": 19.7, "mean_absolute_difference_in_changes_between_members_as_percent_of_their_mean_size": 6.5}}}]}